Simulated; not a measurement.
{"series": "Adsorption of Hhfac on rutile TiO₂(110)", "what_changes": "how the surface is ended", "about": "These values are gathered from the members' own records, and the series may have further members that aren't given here. A pair of members is compared in the methods that have both. The methods disagree on it if two put it in opposite orders, each by more than any stated margin, and it's otherwise too close to tell if one is within that margin. Signs are counted likewise. A percentage is null where the mean size is within the margin. Agreement between methods doesn't show that they're right.", "quantities": [{"quantity": "adsorption energy, in eV", "methods_and_checks": ["Plane-wave PAW DFT, with one adsorbate in a periodic slab's cell. A learned potential proposed the poses, r²SCAN+rVV10 relaxed the best, and the other functionals took its lowest structure, which they relaxed again on metals and left as it was elsewhere, so another form may be lower in them. Each value is for the lowest structure found in which the adsorbate stays whole, counted from the clean slab and the free adsorbate, and is negative for binding. A member that reacted in every start, or in effect in its lowest structure, is missing. Reactions weren't searched for and no barrier was calculated, so a member with no remark on a lower product may be only metastable too. Members can also differ in their cell, as each one's coverage shows, and unlike surfaces in their slab's thickness and in how fully they're ended."], "members": [{"member": "bare rutile TiO₂(110)", "note": "0.9 per nm²; O bonded to the surface's Ti at 1.85 Å, hydrogen-bonded; the search also met a lower product of a reaction, at -2.27 eV in r²SCAN+rVV10; its class is unchecked against measurements", "r²SCAN+rVV10": -1.78, "rev-vdW-DF2": -1.3, "RPBE-D3": -0.82, "HSE06-D3": -1.75, "ωB97M-V": -1.98}, {"member": "chlorinated rutile TiO₂(110), with 2.6 terminal Cl and 2.6 bridging Cl per nm²", "note": "0.9 per nm²; O bonded to the surface's Ti at 2.17 Å, hydrogen-bonded; its class is unchecked against measurements", "r²SCAN+rVV10": -1.28, "rev-vdW-DF2": -0.89, "RPBE-D3": -0.54, "HSE06-D3": -1.1, "ωB97M-V": -1.3}, {"member": "fluorinated rutile TiO₂(110), with 5.2 terminal F and 5.2 bridging F per nm²", "note": "0.9 per nm²; no bond to the surface; counted from a metastable form of the clean slab; its class is unchecked against measurements", "r²SCAN+rVV10": -0.6, "rev-vdW-DF2": -0.41, "RPBE-D3": -0.36, "HSE06-D3": -0.53, "ωB97M-V": -0.58}], "agreement": {"margin": 0.05, "all methods": {"on_each_member's_sign": {"agree": 3, "disagree": 0}, "on_each_pair's_order": {"agree": 3, "disagree": 0}}, "rev-vdW-DF2 against r²SCAN+rVV10": {"on_each_member's_sign": {"agree": 3, "disagree": 0}, "on_each_pair's_order": {"agree": 3, "disagree": 0}, "mean_difference": 0.353, "mean_absolute_difference_as_percent_of_the_mean_size": 29.0, "mean_absolute_difference_in_changes_between_members_as_percent_of_their_mean_size": 24.6}, "RPBE-D3 against r²SCAN+rVV10": {"on_each_member's_sign": {"agree": 3, "disagree": 0}, "on_each_pair's_order": {"agree": 3, "disagree": 0}, "mean_difference": 0.647, "mean_absolute_difference_as_percent_of_the_mean_size": 53.0, "mean_absolute_difference_in_changes_between_members_as_percent_of_their_mean_size": 61.0}, "HSE06-D3 against r²SCAN+rVV10": {"on_each_member's_sign": {"agree": 3, "disagree": 0}, "on_each_pair's_order": {"agree": 3, "disagree": 0}, "mean_difference": 0.0933, "mean_absolute_difference_as_percent_of_the_mean_size": 7.7, "mean_absolute_difference_in_changes_between_members_as_percent_of_their_mean_size": 12.7}, "ωB97M-V against r²SCAN+rVV10": {"on_each_member's_sign": {"agree": 3, "disagree": 0}, "on_each_pair's_order": {"agree": 3, "disagree": 0}, "mean_difference": -0.0667, "mean_absolute_difference_as_percent_of_the_mean_size": 6.6, "mean_absolute_difference_in_changes_between_members_as_percent_of_their_mean_size": 18.6}}}]}